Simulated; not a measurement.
{"formula": "Y3Cu4As4O2", "space_group": "I4/mmm", "property": "orbital make-up of the electronic states", "method": {"name": "r²SCAN, with Löwdin's projections of the states", "program": "our DFT code", "known_error": "In our tests on 61 crystals, our DFT code and VASP agreed within 0.05 eV on a centre and 1 point on a share nine times in ten, but another choice of orbitals often changes a share by 10 to 60% of itself, and typically moves a centre by 0.1 eV, or by 0.3 for an early metal's d and 0.7 for a metal's p."}, "notes": ["Our DFT code projects the states on free atoms' orbitals, made orthogonal by Löwdin's method, and our own script averages over energy, so counts and shares are approximate.", "A shell's centre is the mean energy of the middle 80% of its filled states, over all its element's atoms, and its marks are the means around their 10% and 90% points. Its count includes its share of the bonds, so a formally empty shell has one too.", "What a shell has below the lowest energy that is counted, as in the 2s bands of N, O and F, is left out, so its count can be short.", "Energies are from the Fermi level, and states are counted down to −12 eV, or −17 for As 4s. A shell may have gaps between its marks, so its centre is a mean and needn't be a level. Weight in a distant band can pull a mark far out, and the centre too.", "Densities of states are of both spins, and are converged to about 5%, except beside narrow peaks and in dips. Those at the Fermi level are averaged over about 0.1 eV, so beside a steep edge they take in its tail.", "The rest of the states lies in shells that aren't named, such as most elements' outer s, or in no orbital, as between the atoms. Most metals' empty p shells aren't projected on, so their neighbours' counts and shares take in part of that weight.", "The d shell of Y is wide enough to take in part of the neighbours' states, so its weight in the filled states and at the Fermi level can be too high."], "structure": {"cell": {"a": 3.924, "c": 27.949}, "sites": [["Y", "2a", 0, 0, 0], ["Y", "4e", 0, 0, 0.289], ["Cu", "8g", 0, 0.5, 0.0999], ["As", "4e", 0, 0, 0.1499], ["As", "4e", 0, 0, 0.4536], ["O", "4d", 0, 0.5, 0.25]], "relaxed_in": "r²SCAN", "starting_structure": "a guess, made by putting other elements into a structure that a learned potential had relaxed, and scaling its cell"}, "values": {"filled_shells": {"Y 4d": {"electrons_per_atom": 1.6, "centre_eV": -3.84, "lower_mark_eV": -7.4, "upper_mark_eV": -1.0}, "Cu 3d": {"electrons_per_atom": 9.7, "centre_eV": -3.37, "lower_mark_eV": -4.6, "upper_mark_eV": -2.0}, "As 4s": {"electrons_per_atom": 1.6, "centre_eV": -11.51, "lower_mark_eV": -13.3, "upper_mark_eV": -5.7}, "As 4p": {"electrons_per_atom": 4.0, "centre_eV": -3.69, "lower_mark_eV": -6.2, "upper_mark_eV": -0.8}, "O 2p": {"electrons_per_atom": 4.9, "centre_eV": -4.22, "lower_mark_eV": -5.4, "upper_mark_eV": -3.0}}, "states_at_the_fermi_level_per_eV_per_atom": 0.23, "mean_states_per_eV_per_atom_in_ranges_from_the_fermi_level": {"−1.5 to 0 eV": 0.35, "−0.3 to 0 eV": 0.26, "0 to 0.3 eV": 0.19, "0 to 1.5 eV": 0.2}, "shares_at_the_fermi_level_percent": {"As 4p": 59, "Cu 3d": 20, "Y 4d": 11, "As 4s": 2, "O 2p": 2, "the rest": 6}, "states_at_the_fermi_level_per_eV_per_atom_of_its_element": {"Y 4d": 0.11, "Cu 3d": 0.15, "As 4s": 0.015, "As 4p": 0.44, "O 2p": 0.026}}, "ground_state": {"method": "r²SCAN", "program": "our DFT code", "energy_above_hull_meV_per_atom": 33, "magnetic_order": "none"}, "notes_on_the_results": {"notes": ["Within 1.5 eV of the Fermi level the density of states, per eV and atom and averaged over about 0.1 eV, is highest (0.45) at −1.35 eV. Within 1.5 eV of the Fermi level it is lowest (0.15) at +1.05 eV."]}, "run_times": {"this_property": ["Our DFT code, r²SCAN single point with density of states (13 atoms, 9×9×9 k-mesh, 17×17×17 k-mesh for the density of states): 86 s on 16 vCPUs (Intel Xeon)."]}}